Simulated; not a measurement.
{"formula": "Y3RuZn2", "space_group": "Cmmm", "property": "Bader charges", "method": {"name": "r²SCAN, with Bader's analysis of the density", "program": "our DFT code", "known_error": "In our tests on over 100 crystals, our DFT code's and VASP's mean charges of an element differed by 0.01 e in the median, and by about 0.3 e at most, in perchlorates, where our DFT code's match a calculation with all the electrons."}, "notes": ["Sites are numbered by element in the order of the structure's list, and are given only where an element's atoms differ by 0.05 e or more.", "A Bader charge is not an oxidation state: in a salt it's usually smaller, and in an alloy it also counts how the atoms share the space.", "Our own script averages the atoms' charges, and gives any maximum of the density on a bond between two like atoms of a non-metal or metalloid to those atoms.", "Electrons between the atoms, as in an electride, count as an atom's unless the density has a maximum there."], "structure": {"cell": {"a": 4.937, "b": 14.801, "c": 7.088}, "sites": [["Y", "4k", 0, 0, 0.2399], ["Y", "8n", 0, 0.3298, 0.235], ["Ru", "4i", 0, 0.1649, 0], ["Zn", "2b", 0.5, 0, 0], ["Zn", "2c", 0.5, 0, 0.5], ["Zn", "4j", 0, 0.1661, 0.5]], "relaxed_in": "r²SCAN", "starting_structure": "a guess, made by putting other elements into another crystal's structure, and relaxing or resizing it with learned potentials"}, "values": {"mean_charges_e": {"Y": 1.5, "Ru": -2.04, "Zn": -1.23}, "charges_of_unlike_sites_e": {"Zn1": -1.17, "Zn2": -1.3, "Zn3": -1.21}, "mean_basin_volumes_Å3": {"Y": 16.4, "Ru": 29.2, "Zn": 25.6}}, "ground_state": {"method": "r²SCAN", "program": "our DFT code", "energy_above_hull_meV_per_atom": 0, "magnetic_order": "none"}, "run_times": {"this_property": ["Our DFT code, r²SCAN single point with Bader charges (12 atoms, 360 k-points): 14 s on 16 vCPUs (AMD EPYC)."]}}